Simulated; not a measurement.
{"formula": "PtIn7GeO8", "space_group": "F-43m", "property": "orbital make-up of the electronic states", "method": {"name": "r²SCAN, with Löwdin's projections of the states", "program": "our DFT code", "known_error": "In our tests on 61 crystals, our DFT code and VASP agreed within 0.05 eV on a centre and 1 point on a share nine times in ten, but another choice of orbitals often changes a share by 10 to 60% of itself, and typically moves a centre by 0.1 eV, or by 0.3 for an early metal's d and 0.7 for a metal's p."}, "notes": ["Our DFT code projects the states on free atoms' orbitals, made orthogonal by Löwdin's method, and our own script averages over energy, so counts and shares are approximate.", "A shell's centre is the mean energy of the middle 80% of its filled states, over all its element's atoms, and its marks are the means around their 10% and 90% points. Its count includes its share of the bonds, so a formally empty shell has one too.", "What a shell has below the lowest energy that is counted, as in the 2s bands of N, O and F, is left out, so its count can be short.", "Energies are from the Fermi level, and states are counted down to −12 eV, or −17 for In 5s and Ge 4s. A shell may have gaps between its marks, so its centre is a mean and needn't be a level. Weight in a distant band can pull a mark far out, and the centre too.", "Densities of states are of both spins, and are converged to about 5%, except beside narrow peaks and in dips. Those at the Fermi level are averaged over about 0.1 eV, so beside a steep edge they take in its tail.", "The rest of the states lies in shells that aren't named, such as most elements' outer s, or in no orbital, as between the atoms. Most metals' empty p shells aren't projected on, so their neighbours' counts and shares take in part of that weight.", "These states are calculated without spin–orbit coupling, which would split In 5p and Pt 5d."], "structure": {"cell": {"a": 10.215}, "sites": [["Pt", "4a", 0, 0, 0], ["In", "4c", 0.25, 0.25, 0.25], ["In", "24f", 0.2543, 0, 0], ["Ge", "4d", 0.75, 0.75, 0.75], ["O", "16e", 0.3772, 0.3772, 0.3772], ["O", "16e", 0.65, 0.65, 0.65]], "relaxed_in": "r²SCAN", "starting_structure": "a guess, made by putting other elements into another crystal's structure, and relaxing or resizing it with learned potentials"}, "values": {"filled_shells": {"Pt 5d": {"electrons_per_atom": 8.9, "centre_eV": -4.41, "lower_mark_eV": -5.6, "upper_mark_eV": -3.9}, "In 5s": {"electrons_per_atom": 0.9, "centre_eV": -5.91, "lower_mark_eV": -8.5, "upper_mark_eV": -1.7}, "In 5p": {"electrons_per_atom": 1.1, "centre_eV": -4.92, "lower_mark_eV": -7.8, "upper_mark_eV": -2.1}, "Ge 4s": {"electrons_per_atom": 0.6, "centre_eV": -10.07, "lower_mark_eV": -10.5, "upper_mark_eV": -8.3}, "Ge 4p": {"electrons_per_atom": 1.0, "centre_eV": -7.04, "lower_mark_eV": -8.3, "upper_mark_eV": -5.3}, "O 2p": {"electrons_per_atom": 4.9, "centre_eV": -5.59, "lower_mark_eV": -8.0, "upper_mark_eV": -3.7}}, "states_at_the_fermi_level_per_eV_per_atom": 0.19, "mean_states_per_eV_per_atom_in_ranges_from_the_fermi_level": {"−1.5 to 0 eV": 0.039, "−0.3 to 0 eV": 0.13, "0 to 0.3 eV": 0.2, "0 to 1.5 eV": 0.11}, "shares_at_the_fermi_level_percent": {"In 5s": 41, "O 2p": 26, "In 5p": 21, "Pt 5d": 2, "the rest": 9}, "states_at_the_fermi_level_per_eV_per_atom_of_its_element": {"Pt 5d": 0.056, "In 5s": 0.19, "In 5p": 0.096, "Ge 4s": 0.007, "Ge 4p": 0.002, "O 2p": 0.11}}, "ground_state": {"method": "r²SCAN", "program": "our DFT code", "energy_above_hull_meV_per_atom": 27, "magnetic_order": "none"}, "notes_on_the_results": {"notes": ["Within 1.5 eV of the Fermi level the density of states, per eV and atom and averaged over about 0.1 eV, is highest (0.24) at +0.15 eV. It stays above half of that from −0.18 to +0.28 eV. Unaveraged, it is under 0.002, as in a gap or a very light band, from about −2.07 to −1.27 eV.", "The remaining notes are on the crystal's structure and ground state.", "The ground state's Fermi level lies about 1.4 eV above a gap of about 0.7 eV, with 1 electron between them for every 17 atoms."]}, "run_times": {"this_property": ["Our DFT code, r²SCAN single point with density of states (17 atoms, 6×6×6 k-mesh, 11×11×11 k-mesh for the density of states): 29 s on 16 vCPUs (AMD EPYC)."]}}